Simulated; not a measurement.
{"material": "amorphous Si₈₁Sc₁₁Y₈ oxide", "family": "silicate, aluminate and oxynitride glasses", "design": {"Al": 0, "Mg": 0, "Sr": 0, "La": 0, "Y": 8, "Sc": 11, "Ta": 0, "Ti": 0, "nitrogen": 0}, "nominal_atomic_percent": {"Si": 27.88, "Sc": 3.79, "Y": 2.75, "O": 65.58}, "method": "One small cell of this glass, which a learned potential quenched from the melt. r²SCAN in the DFT code relaxed the atoms without spin, in a cell whose volume the potential had set, and HSE06 was run on the result. A gap lies between a cell's highest filled and lowest empty levels at Γ, so tail and defect states count. The formation energy is from the elements' crystals and O₂ and N₂ molecules, with no correction. The quench is many orders of magnitude faster than any real melt's, and the glass has no hydrogen or pores, so a deposited film may be denser or lighter. This composition may crystallise or unmix when it is really melted.", "check_against_measurements": "None of these values has been checked against measurements.", "atoms_in_the_cell": {"O": 53, "Sc": 3, "Si": 22, "Y": 3}, "shows_crystalline_order": false, "formation_energy_ev_per_atom": -3.047, "r2scan_gap_ev": 4.213, "hse06_gap_ev": 5.5, "relaxation": {"converged": true, "steps": 6, "energy_change_ev": -0.101, "largest_force_left_ev_per_angstrom": 0.043}, "structure_from_the_learned_potential": {"cubic_cell_side_angstrom": 10.64, "positions_angstrom": {"O": [[1.88, 7.046, 0.27], [4.341, 10.285, 9.617], [5.964, 8.011, 2.951], [3.407, 7.715, 8.842], [5.794, 3.374, 0.809], [0.801, 0.747, 0.674], [3.909, 6.255, 4.484], [5.282, 0.596, 1.225], [0.557, 2.282, 7.209], [0.829, 7.125, 8.443], [6.521, 6.073, 0.879], [9.623, 10.37, 9.953], [2.824, 1.419, 3.469], [2.692, 2.78, 5.747], [3.265, 9.505, 1.371], [7.637, 1.647, 7.12], [1.74, 0.396, 5.601], [9.495, 9.665, 6.59], [6.493, 4.088, 7.091], [5.04, 2.458, 4.63], [10.359, 3.812, 9.201], [10.577, 9.006, 1.408], [10.091, 7.155, 6.15], [4.292, 6.305, 2.013], [2.148, 6.97, 6.147], [2.735, 0.995, 7.87], [4.316, 5.469, 7.033], [9.11, 3.794, 6.917], [5.212, 1.542, 8.106], [5.46, 8.471, 0.426], [10.004, 3.102, 1.03], [3.418, 2.037, 10.191], [3.606, 9.495, 4.221], [6.805, 2.124, 2.716], [5.86, 4.614, 3.453], [1.278, 6.35, 2.615], [1.905, 4.454, 0.806], [6.91, 10.122, 8.218], [9.748, 8.643, 4.041], [8.038, 4.386, 10.322], [6.507, 6.662, 8.048], [1.279, 9.833, 3.356], [7.564, 3.166, 4.932], [0.749, 4.956, 6.994], [7.55, 1.448, 0.237], [5.492, 4.764, 9.402], [1.406, 9.282, 9.724], [9.493, 0.344, 2.765], [5.791, 10.631, 5.9], [4.681, 7.965, 6.287], [3.351, 3.944, 3.303], [10.236, 5.673, 0.52], [7.583, 8.229, 5.46]], "Sc": [[8.862, 10.62, 8.106], [5.8, 8.891, 4.847], [9.346, 1.253, 1.021]], "Si": [[10.55, 3.741, 7.606], [1.139, 5.822, 1.103], [4.371, 5.25, 3.298], [7.692, 3.214, 6.526], [3.48, 2.667, 4.347], [5.666, 7.258, 1.58], [3.892, 1.133, 8.984], [6.349, 3.101, 3.899], [10.324, 9.639, 2.935], [9.176, 8.417, 5.578], [0.364, 9.932, 0.095], [0.755, 6.589, 6.919], [6.327, 1.862, 1.169], [1.946, 7.758, 9.448], [1.931, 1.624, 6.642], [4.569, 9.913, 0.581], [6.474, 4.659, 0.04], [5.732, 5.28, 7.878], [9.642, 4.266, 10.606], [2.447, 10.592, 4.211], [3.742, 6.665, 6.088], [6.267, 0.663, 7.253]], "Y": [[2.113, 2.443, 1.123], [5.365, 8.392, 8.425], [2.64, 7.962, 2.718]]}}, "structure_relaxed_by_dft": {"cubic_cell_side_angstrom": 10.64, "positions_angstrom": {"O": [[1.886, 7.037, 0.256], [4.354, 10.288, 9.611], [5.947, 8.006, 2.936], [3.417, 7.706, 8.829], [5.817, 3.344, 0.807], [0.836, 0.761, 0.697], [3.931, 6.233, 4.51], [5.301, 0.578, 1.229], [0.571, 2.297, 7.221], [0.83, 7.123, 8.428], [6.475, 6.059, 0.858], [9.68, 10.414, 9.943], [2.801, 1.428, 3.497], [2.731, 2.772, 5.787], [3.244, 9.546, 1.34], [7.622, 1.64, 7.095], [1.738, 0.396, 5.638], [9.511, 9.649, 6.632], [6.494, 4.084, 7.085], [5.04, 2.442, 4.615], [10.34, 3.832, 9.185], [10.625, 9.031, 1.415], [10.096, 7.163, 6.129], [4.253, 6.307, 2.026], [2.16, 6.963, 6.161], [2.729, 1.002, 7.909], [4.304, 5.454, 7.051], [9.102, 3.777, 6.897], [5.22, 1.543, 8.114], [5.423, 8.451, 0.416], [10.006, 3.11, 1.01], [3.46, 2.057, 10.205], [3.598, 9.502, 4.218], [6.826, 2.099, 2.711], [5.836, 4.593, 3.434], [1.242, 6.374, 2.597], [1.892, 4.455, 0.825], [6.943, 10.127, 8.219], [9.737, 8.689, 4.047], [8.027, 4.378, 10.322], [6.493, 6.64, 8.073], [1.259, 9.867, 3.383], [7.565, 3.162, 4.908], [0.737, 4.962, 6.973], [7.572, 1.418, 0.233], [5.476, 4.705, 9.391], [1.427, 9.274, 9.718], [9.484, 0.377, 2.756], [5.752, 10.606, 5.935], [4.7, 7.943, 6.286], [3.326, 3.944, 3.329], [10.233, 5.682, 0.489], [7.583, 8.27, 5.459]], "Sc": [[8.878, 10.621, 8.116], [5.799, 8.883, 4.834], [9.371, 1.268, 1.008]], "Si": [[10.54, 3.75, 7.596], [1.119, 5.829, 1.092], [4.354, 5.253, 3.301], [7.682, 3.204, 6.512], [3.474, 2.668, 4.361], [5.637, 7.244, 1.577], [3.913, 1.141, 9.005], [6.343, 3.089, 3.879], [10.313, 9.675, 2.924], [9.179, 8.431, 5.576], [0.413, 9.954, 0.098], [0.754, 6.591, 6.904], [6.357, 1.835, 1.161], [1.955, 7.748, 9.432], [1.945, 1.63, 6.667], [4.565, 9.91, 0.574], [6.461, 4.635, 0.028], [5.718, 5.264, 7.887], [9.632, 4.278, 10.599], [2.433, 10.587, 4.241], [3.748, 6.65, 6.104], [6.272, 0.65, 7.262]], "Y": [[2.14, 2.456, 1.146], [5.384, 8.382, 8.417], [2.581, 8.0, 2.673]]}}, "run_times": ["a learned potential's quench at 7 K/ps in LAMMPS, 4 melts to a run, 4 runs (398 to 401 atoms): 4,592 to 4,696 s each on 4 vCPUs (AMD EPYC, Intel Xeon).", "a learned potential's quench of 6 small cells in LAMMPS (81 atoms): 209 s on 4 vCPUs (AMD EPYC).", "r²SCAN relaxation, 6 runs (79 to 81 atoms): 36 to 65 s each on 16 vCPUs (AMD EPYC).", "r²SCAN single point, 6 runs (79 to 81 atoms): 6 to 15 s each on 16 vCPUs (AMD EPYC, Intel Xeon).", "HSE06 single point, 6 runs (79 to 81 atoms): 15 to 38 s each on 16 vCPUs (AMD EPYC, Intel Xeon)."]}